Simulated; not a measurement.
{"title": "Ordered monolayers of R–SH (R = 11-aminoundecyl) on bare Ta(110)", "method": "Plane-wave PAW DFT in VASP 6.6.1, at 0 K with no vibrations. rev-vdW-DF2 relaxed the structures, and r²SCAN+rVV10, optB88-vdW and BEEF-vdW are single points on those. The three vdW-DFs use VASP's recommended PAW datasets at 500 eV, and r²SCAN+rVV10 harder ones at 600 eV. The single points have real-space projectors, a dipole correction and on a metal a finer mesh of k-points than the relaxations. Smearing is Gaussian, of 0.15 eV on a metal and otherwise 0.03, and energies are extrapolated to none. At each density, rigid molecules with extended chains were packed from random starts, the learned potential PET-MAD-S with D3 relaxed and varied the best of those, and DFT relaxed the lowest few. The free molecule is the lowest of up to four conformers, with its chain extended.", "known_errors": "This kind of calculation missed our marks against measured monolayers, each of which was compared at its measured density, or else at the one with the lowest energy per molecule. For 33 layers the change of work function was off by 0.5 to 0.6 eV (69 to 87%, by the functional), mostly too negative, which is about as poor as guessing one value. Only 8 of those were measured from a clean face, and there rev-vdW-DF2 was off by 0.4 eV (56%). The tilts of 22 were off by 23° (109%), mostly too large. The thicknesses of 13 were off by 18%, and the densities of 18 by 19%, both mostly too small. The energies are unchecked. A second, harder search of 55 random layers found a packing over 0.1 eV lower for 3 of them, by up to 0.3 eV (16%). It moved their changes of work function, which depend strongly on the packing, by about 0.14 eV (12%) on average, and by up to 1.6 eV. Finer k-points moved 16 layers' energies by at most 0.02 eV (0.3% on average). The layer is a perfect crystal with at most three molecules in its cell, on a flat face. So small a cell can space the heads unevenly, which overstates a layer's crowding. A real layer has disordered chains, domains and pinholes, and may rebuild the face, as thiolates do on Cu, Ag and Au by binding adatoms. The search started from the stated form of the head, with acidic protons free to move, so another form may be lower. No barrier to forming the layer, or to its falling apart, was calculated. The energies leave out the entropy that a gas loses on binding, and any solvent, so they don't by themselves say which density forms. ", "face": {"name": "bare Ta(110)", "made": "The slab was cut from the bulk crystal, with 4 atomic layers. The lowest 2 are held at the bulk's places. It keeps the lattice constants of r²SCAN+rVV10, and was relaxed again in each layer's own cell."}, "molecule": {"formula": "C₁₁H₂₅NS", "smiles": "SCCCCCCCCCCCN", "R": "11-aminoundecyl"}, "equation": "R–SH → RS* + ½ H₂", "notation": "* marks what is on the face, and a negative energy is downhill from the clean face and the gas. A tilt is from the face's normal, and the thickness runs from the clean face's highest atom to each molecule's highest, both other than H, and is averaged over the cell's molecules. The change of work function is that of the vacuum level over the face, against that under the slab.", "layers": [{"molecules_per_nm²": 5.21, "area_per_molecule_Å²": 19.2, "molecules_in_the_cell": 2, "k_points": "6×8", "energy_of_the_equation_per_molecule_eV": {"rev-vdW-DF2": -3.58, "r²SCAN+rVV10": -3.88, "optB88-vdW": -3.89, "BEEF-vdW": -2.96}, "energy_per_area_in_rev-vdW-DF2_eV_per_nm²": -18.6, "change_of_work_function_eV": {"rev-vdW-DF2": -2.12, "r²SCAN+rVV10": -2.32, "optB88-vdW": -2.07, "BEEF-vdW": -2.04}, "work_function_of_the_clean_slab_eV": {"rev-vdW-DF2": 5.06, "r²SCAN+rVV10": 5.02, "optB88-vdW": 4.99, "BEEF-vdW": 5.01}, "tilt_of_each_tail_degrees": [27, 29], "thickness_Å": 15.4, "gauche_bonds_within_the_cell's_tails": 0, "each_molecule's_bonds_to_the_face_Å": ["S–Ta 2.41, S–Ta 2.47, S–Ta 2.67, S–Ta 2.71", "S–Ta 2.44, S–Ta 2.46, S–Ta 2.52"], "packings_relaxed_with_the_potential": 80, "DFT's_other_packings_above_it_eV_per_molecule": [0.01, 0.07]}, {"molecules_per_nm²": 4.35, "area_per_molecule_Å²": 23.0, "molecules_in_the_cell": 1, "k_points": "8×10", "energy_of_the_equation_per_molecule_eV": {"rev-vdW-DF2": -3.7, "r²SCAN+rVV10": -3.98, "optB88-vdW": -3.99, "BEEF-vdW": -3.33}, "energy_per_area_in_rev-vdW-DF2_eV_per_nm²": -16.1, "change_of_work_function_eV": {"rev-vdW-DF2": -3.21, "r²SCAN+rVV10": -3.39, "optB88-vdW": -3.17, "BEEF-vdW": -3.1}, "work_function_of_the_clean_slab_eV": {"rev-vdW-DF2": 4.98, "r²SCAN+rVV10": 5.01, "optB88-vdW": 4.99, "BEEF-vdW": 5.01}, "tilt_of_each_tail_degrees": [37], "thickness_Å": 14.1, "gauche_bonds_within_the_cell's_tails": 0, "each_molecule's_bonds_to_the_face_Å": ["S–Ta 2.42, S–Ta 2.42, S–Ta 2.70, S–Ta 2.82"], "packings_relaxed_with_the_potential": 59, "DFT's_other_packings_above_it_eV_per_molecule": [0.01, 0.05]}, {"molecules_per_nm²": 3.72, "area_per_molecule_Å²": 26.8, "molecules_in_the_cell": 2, "k_points": "4×8", "energy_of_the_equation_per_molecule_eV": {"rev-vdW-DF2": -3.76, "r²SCAN+rVV10": -4.09, "optB88-vdW": -4.04, "BEEF-vdW": -3.31}, "energy_per_area_in_rev-vdW-DF2_eV_per_nm²": -14.0, "change_of_work_function_eV": {"rev-vdW-DF2": -2.55, "r²SCAN+rVV10": -2.71, "optB88-vdW": -2.52, "BEEF-vdW": -2.46}, "work_function_of_the_clean_slab_eV": {"rev-vdW-DF2": 5.06, "r²SCAN+rVV10": 5.01, "optB88-vdW": 4.99, "BEEF-vdW": 5.01}, "tilt_of_each_tail_degrees": [50, 47], "thickness_Å": 12.2, "gauche_bonds_within_the_cell's_tails": 0, "each_molecule's_bonds_to_the_face_Å": ["S–Ta 2.41, S–Ta 2.42, S–Ta 2.72, S–Ta 2.76", "S–Ta 2.42, S–Ta 2.43, S–Ta 2.69, S–Ta 2.84"], "packings_relaxed_with_the_potential": 78, "DFT's_other_packings_above_it_eV_per_molecule": [0.03, 0.05]}], "between_the_densities": {"molecules_per_nm²_with_the_lowest_energy_per_molecule": {"rev-vdW-DF2": 3.72, "r²SCAN+rVV10": 3.72, "optB88-vdW": 3.72, "BEEF-vdW": 4.35}, "one_density_is_within_0.05_eV_of_the_lowest_in_every_method": true, "energy_of_each_added_molecule_eV": {"from 3.72 to 4.35 per nm²": {"rev-vdW-DF2": -3.3, "r²SCAN+rVV10": -3.4, "optB88-vdW": -3.7, "BEEF-vdW": -3.4}, "from 4.35 to 5.21 per nm²": {"rev-vdW-DF2": -3.0, "r²SCAN+rVV10": -3.4, "optB88-vdW": -3.4, "BEEF-vdW": -1.1}}, "note": "An added molecule's energy is a small difference between two layers, which magnifies their errors several times."}, "structure_of_one_layer": {"molecules_per_nm²": 4.35, "cell_Å": [[4.754, 2.689, 0.0], [-3.803, 2.689, 0.0], [0.0, 0.0, 42.0]], "atoms_Å": ["Ta 0.95 1.34 1.00 held", "Ta 1.90 2.69 3.33 held", "Ta -1.90 1.34 5.68", "Ta -0.88 2.79 7.91", "Ta 0.00 4.03 1.00 held", "Ta 0.00 0.00 3.33 held", "Ta 0.92 1.31 5.63", "Ta 1.83 2.59 7.90", "Ta -1.90 1.34 1.00 held", "Ta -0.95 2.69 3.33 held", "Ta 0.02 4.07 5.64", "Ta 0.00 -0.01 8.08", "S 2.91 3.99 9.56", "C 2.70 4.05 11.41", "C 2.29 2.69 11.97", "C 1.89 2.79 13.44", "C 1.46 1.45 14.04", "C 1.00 1.56 15.49", "C 0.56 0.23 16.10", "C 0.08 0.35 17.55", "C -0.36 -0.98 18.16", "C -0.83 -0.86 19.61", "C -1.37 -2.18 20.17", "C -1.83 -2.08 21.62", "N -2.47 -3.33 22.04", "H 1.92 4.81 11.57", "H 3.66 4.41 11.82", "H 1.44 2.30 11.37", "H 3.11 1.97 11.83", "H 2.73 3.20 14.04", "H 1.07 3.52 13.55", "H 0.64 1.02 13.43", "H 2.29 0.72 13.97", "H 1.81 1.99 16.11", "H 0.16 2.28 15.56", "H 1.40 -0.49 16.06", "H -0.24 -0.22 15.48", "H -0.76 1.07 17.59", "H 0.88 0.79 18.17", "H -1.18 -1.41 17.55", "H 0.47 -1.71 18.10", "H -1.61 -0.09 19.69", "H 0.02 -0.53 20.24", "H -0.59 -2.96 20.09", "H -2.21 -2.54 19.55", "H -2.58 -1.27 21.70", "H -0.97 -1.78 22.25", "H -1.83 -4.12 21.90", "H -2.69 -3.31 23.04"]}, "run_times": ["rev-vdW-DF2 relaxation of a molecule in VASP, with the learned potential PET-MAD-S choosing the steps, 3 runs (38 atoms): 354 to 620 s each on 32 vCPUs (AMD EPYC, Intel Xeon).", "single points of a molecule in VASP, in rev-vdW-DF2, optB88-vdW, BEEF-vdW (38 atoms): 423 s on 32 vCPUs (AMD EPYC).", "single points of a molecule in VASP, in r²SCAN+rVV10 (38 atoms): 360 s on 32 vCPUs (AMD EPYC).", "rev-vdW-DF2 relaxation of a molecule in VASP, with the learned potential PET-MAD-S choosing the steps (2 atoms): 160 s on 8 vCPUs (AMD EPYC).", "single points of a molecule in VASP, in rev-vdW-DF2, optB88-vdW, BEEF-vdW (2 atoms): 206 s on 8 vCPUs (AMD EPYC).", "single points of a molecule in VASP, in r²SCAN+rVV10 (2 atoms): 183 s on 8 vCPUs (AMD EPYC).", "search over packings with the learned potential PET-MAD-S and D3, 2 runs (94 to 102 atoms): 404 to 405 s each on 32 vCPUs (AMD EPYC, Intel Xeon).", "rev-vdW-DF2 relaxation in VASP, with the learned potential PET-MAD-S choosing the steps, 6 runs (94 to 102 atoms): 1,896 to 5,563 s each on 32 vCPUs (AMD EPYC, Intel Xeon).", "rev-vdW-DF2 relaxation in VASP, with the learned potential PET-MAD-S choosing the steps, 12 runs (12 to 49 atoms): 560 to 2,728 s each on 16 vCPUs (AMD EPYC, Intel Xeon).", "single points in VASP, in rev-vdW-DF2, optB88-vdW, BEEF-vdW, 5 runs (94 to 102 atoms): 2,721 to 4,430 s each on 32 vCPUs (AMD EPYC).", "single points in VASP, in rev-vdW-DF2, optB88-vdW, BEEF-vdW, 7 runs (12 to 49 atoms): 1,809 to 4,539 s each on 16 vCPUs (AMD EPYC, Intel Xeon).", "single points in VASP, in r²SCAN+rVV10, 6 runs (12 to 102 atoms): 2,845 to 11,527 s each on 32 vCPUs (AMD EPYC).", "single points in VASP, in rev-vdW-DF2, with spin, 2 runs (94 to 102 atoms): 958 to 1,443 s each on 32 vCPUs (AMD EPYC).", "search over packings with the learned potential PET-MAD-S and D3 (49 atoms): 251 s on 16 vCPUs (Intel Xeon).", "single points in VASP, in rev-vdW-DF2, with spin (49 atoms): 875 s on 16 vCPUs (Intel Xeon)."]}